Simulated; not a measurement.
{"title": "Ordered monolayers of R–Si(OH)₃ (R = undecyl) on α-cristobalite SiO₂(101) with 4.9 single silanols per nm²", "method": "Plane-wave PAW DFT in VASP 6.6.1, at 0 K with no vibrations. rev-vdW-DF2 relaxed the structures, and r²SCAN+rVV10, optB88-vdW and BEEF-vdW are single points on those. The three vdW-DFs use VASP's recommended PAW datasets at 500 eV, and r²SCAN+rVV10 harder ones at 600 eV. The single points have real-space projectors, a dipole correction and on a metal a finer mesh of k-points than the relaxations. Smearing is Gaussian, of 0.15 eV on a metal and otherwise 0.03, and energies are extrapolated to none. At each density, rigid molecules with extended chains were packed from random starts, the learned potential PET-MAD-S with D3 relaxed and varied the best of those, and DFT relaxed the lowest few. The free molecule is the lowest of up to four conformers, with its chain extended.", "known_errors": "This kind of calculation missed our marks against measured monolayers, each of which was compared at its measured density, or else at the one with the lowest energy per molecule. For 33 layers the change of work function was off by 0.5 to 0.6 eV (69 to 87%, by the functional), mostly too negative, which is about as poor as guessing one value. Only 8 of those were measured from a clean face, and there rev-vdW-DF2 was off by 0.4 eV (56%). The tilts of 22 were off by 23° (109%), mostly too large. The thicknesses of 13 were off by 18%, and the densities of 18 by 19%, both mostly too small. The energies are unchecked. A second, harder search of 55 random layers found a packing over 0.1 eV lower for 3 of them, by up to 0.3 eV (16%). It moved their changes of work function, which depend strongly on the packing, by about 0.14 eV (12%) on average, and by up to 1.6 eV. Finer k-points moved 16 layers' energies by at most 0.02 eV (0.3% on average). The layer is a perfect crystal with at most three molecules in its cell, on a flat face. So small a cell can space the heads unevenly, which overstates a layer's crowding. A real layer has disordered chains, domains and pinholes, and may rebuild the face, as thiolates do on Cu, Ag and Au by binding adatoms. The search started from the stated form of the head, with acidic protons free to move, so another form may be lower. No barrier to forming the layer, or to its falling apart, was calculated. The energies leave out the entropy that a gas loses on binding, and any solvent, so they don't by themselves say which density forms. Its silanols aren't condensed with each other, as a real silane layer's partly are.", "face": {"name": "α-cristobalite SiO₂(101) with 4.9 single silanols per nm²", "made": "The slab was cut from the bulk crystal, with two sheets of tetrahedra. Its lowest layers are held at the bulk's places, and their cut bonds are capped with H. Its top was annealed with the learned potential PET-MAD-S 1.6, and r²SCAN+rVV10 then chose among several forms. It keeps the lattice constants of r²SCAN+rVV10, and was relaxed again in each layer's own cell."}, "molecule": {"formula": "C₁₁H₂₆O₃Si", "smiles": "O[Si](O)(O)CCCCCCCCCCC", "R": "undecyl"}, "equation": "O–H* + R–Si(OH)₃ → O–Si(OH)₂R* + H₂O", "notation": "* marks what is on the face, and a negative energy is downhill from the clean face and the gas. A tilt is from the face's normal, and the thickness runs from the clean face's highest atom to each molecule's highest, both other than H, and is averaged over the cell's molecules. The change of work function is that of the vacuum level over the face, against that under the slab. It leaves out band bending.", "layers": [{"molecules_per_nm²": 4.9, "area_per_molecule_Å²": 20.4, "molecules_in_the_cell": 2, "k_points": "4×2", "energy_of_the_equation_per_molecule_eV": {"rev-vdW-DF2": -1.47, "r²SCAN+rVV10": -1.52, "optB88-vdW": -1.97, "BEEF-vdW": -1.1}, "energy_per_area_in_rev-vdW-DF2_eV_per_nm²": -7.2, "change_of_work_function_eV": {"rev-vdW-DF2": -0.11, "r²SCAN+rVV10": -0.07, "optB88-vdW": -0.11, "BEEF-vdW": -0.12}, "tilt_of_each_tail_degrees": [28, 29], "thickness_Å": 14.1, "gauche_bonds_within_the_cell's_tails": 0, "each_molecule's_bonds_to_the_face_Å": ["Si–O 1.67", "Si–O 1.68"], "packings_relaxed_with_the_potential": 80, "DFT's_other_packings_above_it_eV_per_molecule": [0.02, 0.08]}, {"molecules_per_nm²": 2.45, "area_per_molecule_Å²": 40.8, "molecules_in_the_cell": 1, "k_points": "4×2", "energy_of_the_equation_per_molecule_eV": {"rev-vdW-DF2": -1.48, "r²SCAN+rVV10": -1.51, "optB88-vdW": -1.97, "BEEF-vdW": -1.23}, "energy_per_area_in_rev-vdW-DF2_eV_per_nm²": -3.6, "change_of_work_function_eV": {"rev-vdW-DF2": -0.01, "r²SCAN+rVV10": 0.0, "optB88-vdW": -0.02, "BEEF-vdW": -0.03}, "tilt_of_each_tail_degrees": [62], "thickness_Å": 7.5, "gauche_bonds_within_the_cell's_tails": 1, "each_molecule's_bonds_to_the_face_Å": ["Si–O 1.66"], "packings_relaxed_with_the_potential": 80, "DFT's_other_packings_above_it_eV_per_molecule": [0.01, 0.05]}], "between_the_densities": {"molecules_per_nm²_with_the_lowest_energy_per_molecule": {"rev-vdW-DF2": 2.45, "r²SCAN+rVV10": 4.9, "optB88-vdW": 2.45, "BEEF-vdW": 2.45}, "one_density_is_within_0.05_eV_of_the_lowest_in_every_method": true, "energy_of_each_added_molecule_eV": {"from 2.45 to 4.90 per nm²": {"rev-vdW-DF2": -1.4, "r²SCAN+rVV10": -1.5, "optB88-vdW": -2.0, "BEEF-vdW": -1.0}}, "note": "An added molecule's energy is a small difference between two layers, which magnifies their errors several times."}, "structure_of_one_layer": {"molecules_per_nm²": 4.9, "cell_Å": [[3.727, -3.173, 0.0], [5.402, 6.346, 0.0], [0.0, 0.0, 48.0]], "atoms_Å": ["O 5.86 1.10 2.33 held", "Si 6.59 2.54 2.35 held", "H 7.08 2.81 1.00 held", "O 5.54 3.69 2.77 held", "Si 2.25 0.29 2.84 held", "H 1.73 0.18 1.47 held", "O 3.73 -0.36 2.90 held", "O 2.38 1.84 3.29 held", "Si 5.23 0.02 3.35 held", "O 7.81 2.58 3.41 held", "Si 5.38 4.89 3.87", "O 1.29 -0.50 3.89", "O 5.25 0.61 4.86", "O 5.18 4.32 5.37", "O 4.04 -0.89 6.72", "Si 4.77 0.51 6.41", "O 3.75 1.74 6.69", "Si 5.88 4.54 6.83", "O 7.35 3.87 6.85", "O 0.63 -0.25 7.26", "Si 3.40 -2.14 7.53", "O 6.05 0.67 7.41", "Si 3.58 2.89 7.83", "O 4.93 3.79 7.93", "O 3.27 -1.82 9.14", "O 3.35 2.17 9.27", "Si 2.65 2.48 10.75", "O 1.92 1.12 11.23", "O 1.64 3.78 10.53", "C 3.90 3.02 12.01", "C 3.39 3.39 13.41", "C 4.55 3.78 14.33", "C 4.14 4.25 15.72", "C 5.34 4.65 16.58", "C 4.96 5.18 17.96", "C 6.16 5.60 18.80", "C 5.79 6.13 20.18", "C 6.99 6.56 21.03", "C 6.61 7.04 22.42", "C 7.81 7.50 23.25", "H 1.47 0.46 10.65", "H 0.87 3.74 9.92", "H 4.63 2.20 12.09", "H 4.45 3.88 11.58", "H 2.67 4.23 13.34", "H 2.83 2.54 13.85", "H 5.24 2.91 14.42", "H 5.14 4.58 13.84", "H 3.56 3.45 16.23", "H 3.45 5.11 15.63", "H 5.93 5.42 16.04", "H 6.01 3.78 16.70", "H 4.28 6.05 17.84", "H 4.38 4.41 18.51", "H 6.85 4.73 18.92", "H 6.74 6.37 18.25", "H 5.10 7.00 20.06", "H 5.21 5.36 20.73", "H 7.69 5.70 21.12", "H 7.55 7.36 20.50", "H 5.88 7.87 22.33", "H 6.08 6.23 22.96", "H 8.53 6.68 23.39", "H 7.51 7.86 24.25", "H 8.35 8.33 22.74", "Si 2.15 -2.35 10.28", "O 1.76 -3.83 9.70", "O 0.89 -1.27 10.24", "C 2.70 -2.48 12.05", "C 2.92 -1.23 12.91", "C 3.40 -1.56 14.33", "C 3.59 -0.32 15.19", "C 4.14 -0.61 16.58", "C 4.35 0.65 17.43", "C 4.94 0.37 18.81", "C 5.15 1.63 19.64", "C 5.75 1.36 21.02", "C 5.97 2.62 21.85", "C 6.55 2.34 23.24", "H 1.00 -4.37 10.05", "H 0.11 -1.47 9.67", "H 1.87 -3.07 12.50", "H 3.58 -3.13 12.09", "H 3.66 -0.56 12.44", "H 1.99 -0.64 12.98", "H 2.67 -2.24 14.82", "H 4.35 -2.12 14.26", "H 2.63 0.22 15.28", "H 4.28 0.38 14.67", "H 5.11 -1.14 16.49", "H 3.46 -1.30 17.11", "H 5.01 1.35 16.88", "H 3.38 1.17 17.54", "H 4.27 -0.33 19.36", "H 5.91 -0.16 18.69", "H 5.81 2.33 19.09", "H 4.19 2.15 19.77", "H 5.09 0.66 21.58", "H 6.72 0.83 20.90", "H 6.65 3.30 21.29", "H 5.01 3.16 21.95", "H 5.88 1.70 23.82", "H 6.72 3.27 23.80", "H 7.52 1.82 23.16"]}, "run_times": ["rev-vdW-DF2 relaxation of a molecule in VASP, with the learned potential PET-MAD-S choosing the steps, 3 runs (41 atoms): 460 to 1,020 s each on 32 vCPUs (AMD EPYC, Intel Xeon).", "single points of a molecule in VASP, in rev-vdW-DF2, optB88-vdW, BEEF-vdW (41 atoms): 551 s on 32 vCPUs (AMD EPYC).", "single points of a molecule in VASP, in r²SCAN+rVV10 (41 atoms): 434 s on 32 vCPUs (Intel Xeon).", "rev-vdW-DF2 relaxation of a molecule in VASP, with the learned potential PET-MAD-S choosing the steps (3 atoms): 206 s on 8 vCPUs (AMD EPYC).", "single points of a molecule in VASP, in rev-vdW-DF2, optB88-vdW, BEEF-vdW (3 atoms): 410 s on 8 vCPUs (AMD EPYC).", "single points of a molecule in VASP, in r²SCAN+rVV10 (3 atoms): 295 s on 8 vCPUs (AMD EPYC).", "search over packings with the learned potential PET-MAD-S and D3 (104 atoms): 785 s on 32 vCPUs (AMD EPYC).", "rev-vdW-DF2 relaxation in VASP, with the learned potential PET-MAD-S choosing the steps, 6 runs (66 to 104 atoms): 1,184 to 4,304 s each on 32 vCPUs (AMD EPYC).", "rev-vdW-DF2 relaxation in VASP, with the learned potential PET-MAD-S choosing the steps, 3 runs (28 atoms): 563 to 621 s each on 16 vCPUs (AMD EPYC, Intel Xeon).", "single points in VASP, in rev-vdW-DF2, optB88-vdW, BEEF-vdW, 2 runs (66 to 104 atoms): 648 to 841 s each on 32 vCPUs (AMD EPYC).", "single points in VASP, in r²SCAN+rVV10, 3 runs (28 to 104 atoms): 439 to 882 s each on 32 vCPUs (AMD EPYC, Intel Xeon).", "single points in VASP, in rev-vdW-DF2, with spin, 2 runs (66 to 104 atoms): 404 to 646 s each on 32 vCPUs (AMD EPYC).", "single points in VASP, in rev-vdW-DF2, optB88-vdW, BEEF-vdW (28 atoms): 618 s on 16 vCPUs (AMD EPYC).", "search over packings with the learned potential PET-MAD-S and D3 (66 atoms): 525 s on 16 vCPUs (Intel Xeon)."]}